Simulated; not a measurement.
{"formula": "LaMg5Ru2", "space_group": "P4_2/ncm", "property": "plasma frequency and Fermi velocity", "method": {"name": "r²SCAN", "program": "The DFT code and BoltzTraP2 26.3.1", "known_error": "In our tests on 28 metals, its plasma frequencies missed the measured ones by 13% in the median and were mostly too high, most of all in the magnets Fe and FeSn, at 1.7 and 2.6 times the measured."}, "notes": ["BoltzTraP2 interpolated the bands from 567 irreducible k-points. The sums over the Fermi surface are at 300 K, without spin–orbit coupling. The plasma frequency is Drude's, unscreened. All electrons are taken to have one mean free path λ, which isn't calculated. Correlations that make electrons heavier are left out."], "structure": {"origin_choice": 2, "cell": {"a": 9.739, "c": 7.123}, "sites": [["La", "4e", 0.25, 0.25, 0.0957], ["Mg", "4c", 0, 0, 0.5], ["Mg", "16j", 0.0504, 0.7081, 0.6528], ["Ru", "8i", 0.0727, 0.0727, 0.1523]], "relaxed_in": "r²SCAN", "starting_structure": "a guess, made by putting other elements into another crystal's structure, and relaxing or resizing it with learned potentials"}, "values": {"plasma_frequency_eV": 2.08, "rms_fermi_velocity_1e5_m_per_s": 2.91, "resistivity_times_mean_free_path_1e-16_ohm_m2": 34.9, "lowest_plasma_frequency_eV": 1.97, "highest_plasma_frequency_eV": 2.14, "resistivity_times_mean_free_path_along_best_axis_1e-16_ohm_m2": 34.0, "resistivity_times_mean_free_path_along_worst_axis_1e-16_ohm_m2": 36.7}, "ground_state": {"method": "r²SCAN", "program": "dft", "energy_above_hull_meV_per_atom": 24, "magnetic_order": "none"}, "notes_on_the_results": {"notes": ["The plasma frequency is 2.14 eV in the ab plane and 1.97 along c, with a root mean square of 2.08. On their own k-mesh, these sums have 0.41 states per eV and atom at the Fermi level.", "The resistivity times λ is 34.0 × 10⁻¹⁶ Ω m² in the ab plane and 36.7 along c, with a harmonic mean of 34.9."]}, "run_times": {"this_property": ["r²SCAN single point with band energies, 9 runs (32 atoms, 72 k-points): from 28 s (bands at 24 k-points) to 4.2 min (bands at 567 k-points) on 16 vCPUs (Intel Xeon), summing to 21 min.", "BoltzTraP2, band interpolation and Boltzmann transport, 5 runs (32 atoms, 12 bands): from 3 s (24 irreducible k-points) to 7 s (567 irreducible k-points) on 4 vCPUs (AMD EPYC), summing to 20 s.", "Together these used 5.5 vCPU-hours."]}}